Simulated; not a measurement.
{"material": "Fd-3m Ge(100) on P4₂/nmc ZrO₂(001)", "family": "junctions of semiconductors and insulators", "design": {"substrate": "ZrO2 P4_2/nmc", "film": "Ge", "fit": 1}, "method": "One abrupt interface between two stoichiometric slabs in vacuum, at 0 K, with the film strained to the substrate. Indices are on the axes of each space group's standard setting. Each crystal was relaxed beforehand in r²SCAN+rVV10 in VASP. The learned potential PET-MAD ranked its faces and endings, and with D3 chose the arrangement, and but for magnetic metals and some other magnets set the film's thinning and inner displacements and each slab's far face, which DFT holds as they are. r²SCAN+rVV10 in our DFT code (PAW, 480 eV, dipole correction) relaxed up to 6 Å on each side of the interface, and the same atoms of each slab alone, for up to three pairs of endings. The values are those of the pair with the highest work of separation less the cost of its two cuts, which is the potential's less what the bare slabs gain in DFT. Band edges are those of the unstrained bulk crystals in HSE06, plus any spin–orbit shift from r²SCAN in VASP, lined up by the atoms' potentials in each slab's middle, and followed to the interface along any field there.", "check_against_measurements": {"summary": "The valence offsets were compared with published measurements on 103 pairs, whatever face was measured, and the conduction offsets on 40, many of them derived from measured gaps. They were 0.91 and 0.93 eV off (root mean square). Half of the valence offsets were within 0.38 eV, but 19 missed by over 1 eV, and the worst by 3.9 eV. Sorted afterwards, those with a face that is said to be made neutral by a partly filled plane, or with a warning of a field, did no better than predicting no change, and those with a gap of over 6 eV were about 1.2 eV off. The work and the dipole are unchecked. About a fifth of the library was added after this comparison: most of its magnets, ordered alloys and semimetals, every crystal of over 24 atoms, and those with Pr, Nd or a noble gas.", "properties": {"valence offset": {"bar": "missed, with a mean error in a change of 0.92 eV, against a bar of 0.35 and 1.76 for predicting no change", "least_change_taken_as_resolved": "0.95 eV"}, "conduction offset": {"bar": "missed, with a mean error in a change of 0.70 eV, against a bar of 0.35 and 1.42 for predicting no change", "least_change_taken_as_resolved": "0.95 eV"}}}, "known_limit": "Our DFT code often warns that a k-mesh, which is shifted off Γ, lacks the crystal's symmetry. For 107 bulk crystals with that warning, the HSE06 gaps were within 0.1 eV of VASP's. Its effect on the slabs is untested.", "warnings": ["Nothing tests how far the two crystals would react in time, or whether this interface could be grown. Other faces, endings or oxygen contents can give very different values."], "caution": "Some of these results are doubtful; see the notes after them.", "substrate": {"formula": "ZrO2", "space_group": "P4_2/nmc", "lattice_lengths_A": [3.596, 3.596, 5.201], "face": "(001)", "cells_in_the_ending": 1, "outer_planes_before_relaxing": "O, Zr at 1.0 Å, O at 2.1 Å, O at 2.6 Å", "on_the_relaxed_bare_face": "each element's outermost atom lies at a depth of 0.0 Å for O and 0.9 Å for Zr", "hse06_gap_eV": 5.69, "r2scan_rvv10_gap_without_spin_orbit_coupling_eV": 4.58, "spin_orbit_coupling_included": true, "bare_ionisation_energy_eV": 8.9, "bare_electron_affinity_eV": 3.21}, "film": {"formula": "Ge", "space_group": "Fd-3m", "lattice_lengths_A": [5.658, 5.658, 5.658], "face": "(100)", "cells_in_the_ending": 1, "outer_planes_before_relaxing": "Ge, Ge at 1.4 Å, Ge at 2.8 Å", "note": "The lattice lengths are the unstrained crystal's, and the bare levels the strained film's.", "hse06_gap_eV": 0.67, "r2scan_rvv10_gap_without_spin_orbit_coupling_eV": 0.44, "spin_orbit_coupling_included": true, "bare_ionisation_energy_eV": 4.63, "bare_electron_affinity_eV": 3.95}, "fit": "4 cells of Ge(100) on 5 of ZrO₂(001), with [011] along [120], in 64.7 Å² and 177 atoms; the film is strained by +0.5% and +0.5% in the plane and −0.4% along its normal", "values": {"valence_offset_eV": 4.58, "conduction_offset_eV": -0.44, "work_of_separation_J_per_m2": 0.93, "shortest_distance_across_A": 1.92, "interface_dipole_eV": 0.31, "alignment": "straddling (type I), with the lower conduction edge in Ge and the higher valence edge in Ge"}, "standard_errors": {}, "definitions": {"valence_offset_eV": "The film's valence edge less the substrate's.", "conduction_offset_eV": "The film's conduction edge less the substrate's.", "work_of_separation_J_per_m2": "The energy to part the interface into two relaxed slabs, with the film still strained.", "shortest_distance_across_A": "The shortest distance between an atom of the substrate and one of the film.", "interface_dipole_eV": "How far joining raises the film's levels against the substrate's, from where a common vacuum level puts them."}, "search": ["the learned potential PET-MAD, with D3's dispersion, relaxed 32 placings, and has a work of separation of 1.00 J/m² for this one", "ZrO₂ ends, before relaxing and in one cell of its face, in O, Zr at 1.0 Å, O at 2.1 Å, O at 2.6 Å", "Ge ends, before relaxing and in one cell of its face, in Ge, Ge at 1.4 Å, Ge at 2.8 Å", "the far face of Ge, away from the interface, is capped with hydrogen, which the count of atoms includes"], "other_endings": [], "bonding": "shortest distance across 1.92 Å (Ge–O, the film's atom first); contacts within 1.17 times their covalent radii and 0.7 Å of both atoms' shortest: Ge–O 3.1 per nm² at 1.92 Å, Ge–Zr 6.2 per nm² at 2.95–3.35 Å", "structure": {"cell_A": [[3.596, 7.192, 0.0], [-7.192, 3.596, 0.0], [0.0, 0.0, 56.0]], "symbols": "O Zr O O Zr O O Zr O O Zr O O Zr O O Zr O O Zr O O Zr O O Zr O O Zr O O Zr O O Zr O O Zr O O Zr O O Zr O O Zr O O Zr O O Zr O O Zr O O Zr O O Zr O O Zr O O Zr O O Zr O O Zr O O Zr O O Zr O O Zr O O Zr O O Zr O O Zr O O Zr O O Zr O O Zr O O Zr O Ge Ge Ge Ge Ge Ge Ge Ge Ge Ge Ge Ge Ge Ge Ge Ge H H Ge Ge Ge Ge Ge Ge Ge Ge Ge Ge Ge Ge Ge Ge Ge Ge H H Ge Ge Ge Ge Ge Ge Ge Ge Ge Ge Ge Ge Ge Ge Ge Ge H H Ge Ge Ge Ge Ge Ge Ge Ge Ge Ge Ge Ge Ge Ge Ge Ge H H", "substrate_atoms": 105, "positions_from_the_learned_potential_A": [[-1.82, 3.6, 7.32], [-1.81, 5.4, 8.26], [-3.61, 5.4, 9.2], [-1.81, 3.6, 9.93], [-3.61, 3.6, 10.9], [-3.6, 5.4, 11.91], [-1.8, 3.6, 12.51], [-1.8, 5.39, 13.52], [-3.6, 5.39, 14.56], [-1.8, 3.6, 15.08], [-3.6, 3.6, 16.12], [-3.6, 5.39, 17.16], [-1.8, 3.6, 17.68], [-1.8, 5.39, 18.72], [-3.59, 5.43, 19.75], [-1.81, 3.64, 20.32], [-3.6, 3.63, 21.32], [-3.8, 5.41, 22.28], [-1.96, 3.6, 22.98], [-1.88, 5.34, 24.02], [-3.72, 5.36, 24.82], [-1.82, 7.2, 7.32], [-1.81, 9.0, 8.26], [-3.61, 9.0, 9.2], [-1.81, 7.2, 9.93], [-3.61, 7.19, 10.9], [-3.6, 8.99, 11.91], [-1.8, 7.19, 12.51], [-1.8, 8.99, 13.52], [-3.6, 8.99, 14.56], [-1.8, 7.19, 15.08], [-3.6, 7.19, 16.12], [-3.6, 8.99, 17.16], [-1.8, 7.19, 17.68], [-1.8, 8.99, 18.72], [-3.6, 9.03, 19.78], [-1.81, 7.23, 20.37], [-3.6, 7.2, 21.33], [-3.69, 9.01, 22.39], [-2.04, 7.17, 23.11], [-1.91, 9.01, 23.85], [-3.68, 9.27, 25.01], [-5.41, 3.6, 7.32], [-5.41, 5.4, 8.26], [-0.02, 1.81, 9.2], [-5.41, 3.6, 9.93], [3.58, 7.19, 10.9], [-0.01, 1.8, 11.91], [-5.4, 3.6, 12.51], [-5.39, 5.39, 13.52], [0.0, 1.8, 14.56], [-5.39, 3.6, 15.08], [0.0, 0.0, 16.12], [0.0, 1.8, 17.16], [-5.39, 3.6, 17.68], [-5.39, 5.39, 18.72], [0.0, 1.83, 19.77], [-5.41, 3.63, 20.34], [0.01, 0.02, 21.33], [-0.19, 1.83, 22.33], [-5.57, 3.64, 23.05], [-5.51, 5.48, 23.98], [-0.15, 1.66, 24.93], [1.78, 3.6, 7.32], [1.78, 5.4, 8.26], [-0.02, 5.4, 9.2], [1.78, 3.6, 9.93], [-0.02, 3.6, 10.9], [-0.01, 5.4, 11.91], [1.8, 3.6, 12.51], [1.8, 5.39, 13.52], [0.0, 5.39, 14.56], [-5.39, 7.19, 15.08], [0.0, 3.6, 16.12], [0.0, 5.39, 17.16], [-5.39, 7.19, 17.68], [1.8, 5.39, 18.72], [-0.0, 5.44, 19.78], [1.79, 3.64, 20.32], [-0.0, 3.62, 21.3], [-0.14, 5.42, 22.35], [1.6, 3.64, 22.98], [1.6, 5.41, 23.94], [-0.06, 5.6, 24.95], [1.78, 7.2, 7.32], [-1.81, 1.8, 8.26], [-3.61, 1.81, 9.2], [1.78, 7.2, 9.93], [-0.02, 7.19, 10.9], [-0.01, 8.99, 11.91], [1.8, 7.19, 12.51], [-1.8, 1.8, 13.52], [-3.6, 1.8, 14.56], [1.8, 7.19, 15.08], [0.0, 7.19, 16.12], [-3.6, 1.8, 17.16], [1.8, 7.19, 17.68], [-1.8, 1.8, 18.72], [-3.59, 1.82, 19.79], [1.8, 7.23, 20.34], [0.02, 7.22, 21.32], [-0.22, 9.01, 22.38], [1.63, 7.22, 23.02], [-1.81, 1.83, 23.93], [-0.15, 8.79, 25.01], [-2.81, 2.75, 47.73], [-1.01, 1.84, 46.36], [1.68, 7.23, 44.96], [-0.11, 8.14, 43.55], [-2.81, 2.74, 42.14], [-4.6, 3.64, 40.73], [-1.91, 9.03, 39.32], [-0.11, 8.13, 37.91], [-2.81, 2.74, 36.5], [-1.01, 1.84, 35.09], [1.69, 7.24, 33.68], [-0.11, 8.13, 32.27], [-2.8, 2.74, 30.8], [-0.93, 1.79, 29.43], [1.69, 7.24, 27.94], [-3.37, 1.8, 26.86], [-3.34, 1.68, 48.68], [-2.28, 3.82, 48.67], [-6.41, 4.54, 47.73], [-4.61, 3.64, 46.36], [-1.91, 9.03, 44.96], [-3.71, 9.93, 43.55], [-6.4, 4.54, 42.14], [-1.01, 1.84, 40.73], [1.69, 7.24, 39.32], [-3.7, 9.93, 37.91], [-6.4, 4.54, 36.5], [-4.6, 3.64, 35.09], [-1.91, 9.03, 33.68], [-3.7, 9.93, 32.27], [-6.41, 4.54, 30.91], [-4.65, 3.75, 29.45], [-1.9, 9.04, 28.13], [-4.04, 9.08, 26.86], [-6.93, 3.48, 48.68], [-5.88, 5.62, 48.67], [-1.01, 6.34, 47.73], [0.78, 5.44, 46.36], [-0.11, 3.64, 44.96], [-1.91, 4.54, 43.55], [-1.01, 6.34, 42.14], [-2.81, 7.24, 40.73], [-3.7, 5.44, 39.32], [-1.91, 4.54, 37.91], [-1.01, 6.34, 36.5], [0.79, 5.44, 35.09], [-0.11, 3.64, 33.68], [-1.91, 4.54, 32.27], [-1.0, 6.34, 30.91], [0.72, 5.49, 29.43], [-0.09, 3.64, 28.04], [-2.06, 3.98, 26.63], [-1.54, 5.28, 48.68], [-0.48, 7.42, 48.67], [-4.61, 8.14, 47.73], [-2.81, 7.24, 46.36], [-3.71, 5.44, 44.96], [-5.51, 6.34, 43.55], [-4.6, 8.13, 42.14], [0.79, 5.44, 40.73], [-0.11, 3.64, 39.32], [-5.5, 6.34, 37.91], [-4.6, 8.13, 36.5], [-2.81, 7.24, 35.09], [-3.7, 5.44, 33.68], [-5.5, 6.34, 32.27], [-4.6, 8.14, 30.8], [-2.74, 7.14, 29.45], [-3.7, 5.44, 27.89], [-5.33, 6.9, 26.61], [-5.13, 7.08, 48.68], [-4.08, 9.22, 48.67]], "relaxed_positions_A": [[-1.82, 3.6, 7.32], [-1.81, 5.4, 8.26], [-3.61, 5.4, 9.2], [-1.81, 3.6, 9.93], [-3.61, 3.6, 10.9], [-3.6, 5.4, 11.91], [-1.8, 3.6, 12.51], [-1.8, 5.39, 13.52], [-3.6, 5.39, 14.56], [-1.8, 3.6, 15.08], [-3.6, 3.6, 16.12], [-3.6, 5.39, 17.16], [-1.8, 3.6, 17.68], [-1.8, 5.39, 18.72], [-3.6, 5.39, 19.72], [-1.81, 3.6, 20.3], [-3.6, 3.62, 21.33], [-3.61, 5.41, 22.25], [-1.83, 3.58, 22.95], [-1.86, 5.33, 23.98], [-3.68, 5.38, 24.77], [-1.82, 7.2, 7.32], [-1.81, 9.0, 8.26], [-3.61, 9.0, 9.2], [-1.81, 7.2, 9.93], [-3.61, 7.19, 10.9], [-3.6, 8.99, 11.91], [-1.8, 7.19, 12.51], [-1.8, 8.99, 13.52], [-3.6, 8.99, 14.56], [-1.8, 7.19, 15.08], [-3.6, 7.19, 16.12], [-3.6, 8.99, 17.16], [-1.8, 7.19, 17.68], [-1.8, 8.99, 18.72], [-3.6, 8.99, 19.75], [-1.79, 7.19, 20.33], [-3.59, 7.2, 21.33], [-3.58, 9.01, 22.35], [-1.88, 7.19, 23.03], [-1.86, 9.01, 23.85], [-3.61, 9.25, 24.97], [-5.41, 3.6, 7.32], [-5.41, 5.4, 8.26], [-0.02, 1.81, 9.2], [-5.41, 3.6, 9.93], [3.58, 7.19, 10.9], [-0.01, 1.8, 11.91], [-5.4, 3.6, 12.51], [-5.39, 5.39, 13.52], [0.0, 1.8, 14.56], [-5.39, 3.6, 15.08], [0.0, 0.0, 16.12], [0.0, 1.8, 17.16], [-5.39, 3.6, 17.68], [-5.39, 5.39, 18.72], [-0.01, 1.8, 19.75], [-5.41, 3.6, 20.32], [-0.0, 0.02, 21.36], [-0.07, 1.83, 22.34], [-5.44, 3.64, 23.01], [-5.5, 5.49, 23.99], [-0.11, 1.6, 24.93], [1.78, 3.6, 7.32], [1.78, 5.4, 8.26], [-0.02, 5.4, 9.2], [1.78, 3.6, 9.93], [-0.02, 3.6, 10.9], [-0.01, 5.4, 11.91], [1.8, 3.6, 12.51], [1.8, 5.39, 13.52], [0.0, 5.39, 14.56], [-5.39, 7.19, 15.08], [0.0, 3.6, 16.12], [0.0, 5.39, 17.16], [-5.39, 7.19, 17.68], [1.8, 5.39, 18.72], [-0.0, 5.39, 19.75], [1.8, 3.6, 20.31], [-0.0, 3.61, 21.3], [-0.02, 5.4, 22.33], [1.73, 3.63, 22.95], [1.63, 5.39, 23.97], [-0.04, 5.63, 24.91], [1.78, 7.2, 7.32], [-1.81, 1.8, 8.26], [-3.61, 1.81, 9.2], [1.78, 7.2, 9.93], [-0.02, 7.19, 10.9], [-0.01, 8.99, 11.91], [1.8, 7.19, 12.51], [-1.8, 1.8, 13.52], [-3.6, 1.8, 14.56], [1.8, 7.19, 15.08], [0.0, 7.19, 16.12], [-3.6, 1.8, 17.16], [1.8, 7.19, 17.68], [-1.8, 1.8, 18.72], [-3.6, 1.8, 19.75], [1.79, 7.2, 20.34], [0.0, 7.21, 21.36], [-0.11, 9.01, 22.36], [1.73, 7.21, 23.03], [-1.78, 1.83, 23.97], [-0.12, 8.79, 24.98], [-2.78, 2.74, 47.71], [-0.99, 1.84, 46.34], [1.71, 7.23, 44.93], [-0.08, 8.13, 43.52], [-2.78, 2.74, 42.11], [-4.57, 3.64, 40.7], [-1.88, 9.03, 39.29], [-0.08, 8.13, 37.88], [-2.78, 2.74, 36.47], [-0.98, 1.84, 35.06], [1.72, 7.23, 33.65], [-0.08, 8.13, 32.25], [-2.77, 2.73, 30.77], [-0.9, 1.8, 29.39], [1.73, 7.23, 27.9], [-3.33, 1.77, 26.85], [-3.31, 1.68, 48.66], [-2.25, 3.82, 48.64], [-6.38, 4.54, 47.71], [-4.58, 3.64, 46.34], [-1.88, 9.03, 44.93], [-3.68, 9.93, 43.52], [-6.37, 4.54, 42.11], [-0.98, 1.84, 40.7], [1.72, 7.23, 39.29], [-3.67, 9.93, 37.88], [-6.37, 4.54, 36.47], [-4.57, 3.64, 35.06], [-1.88, 9.03, 33.65], [-3.67, 9.93, 32.25], [-6.38, 4.54, 30.88], [-4.62, 3.75, 29.42], [-1.87, 9.03, 28.09], [-4.0, 9.1, 26.84], [-6.9, 3.48, 48.66], [-5.85, 5.62, 48.64], [-0.98, 6.34, 47.71], [0.81, 5.44, 46.34], [-0.08, 3.64, 44.93], [-1.88, 4.54, 43.52], [-0.98, 6.34, 42.11], [-2.78, 7.23, 40.7], [-3.67, 5.44, 39.29], [-1.88, 4.54, 37.88], [-0.98, 6.34, 36.47], [0.82, 5.44, 35.06], [-0.08, 3.64, 33.65], [-1.88, 4.54, 32.25], [-0.96, 6.33, 30.88], [0.76, 5.47, 29.39], [-0.07, 3.64, 28.0], [-2.05, 3.93, 26.57], [-1.51, 5.28, 48.66], [-0.45, 7.42, 48.64], [-4.58, 8.14, 47.71], [-2.78, 7.23, 46.34], [-3.68, 5.44, 44.93], [-5.48, 6.34, 43.52], [-4.57, 8.13, 42.11], [0.82, 5.44, 40.7], [-0.08, 3.64, 39.29], [-5.47, 6.34, 37.88], [-4.57, 8.13, 36.47], [-2.78, 7.23, 35.06], [-3.67, 5.44, 33.65], [-5.47, 6.34, 32.25], [-4.57, 8.13, 30.77], [-2.72, 7.12, 29.42], [-3.66, 5.43, 27.85], [-5.28, 6.93, 26.57], [-5.1, 7.08, 48.66], [-4.05, 9.22, 48.64]], "largest_force_eV_per_A": 0.046}, "notes_on_the_results": {"warnings": ["Alone, the slab of Ge has rearranged, moving an atom of Ge by 1.3 Å. Its bare levels are that slab's, and the work is measured against it."]}, "run_times": ["structure search with the learned potential PET-MAD and D3 (177 atoms): 406 s on 16 vCPUs (Intel Xeon).", "r²SCAN+rVV10 potentials and edges of a bulk crystal in our DFT code, 2 runs (2 to 6 atoms): 3 to 4 s each on 16 vCPUs (AMD EPYC).", "HSE06 band edges of a bulk crystal in our DFT code, 2 runs (2 to 6 atoms): 4 to 6 s each on 16 vCPUs (AMD EPYC).", "r²SCAN+rVV10 relaxation of a slab in our DFT code, 3 runs (72 to 177 atoms): 44 to 426 s each on 16 vCPUs (AMD EPYC).", "r²SCAN+rVV10 single point of a slab in our DFT code (177 atoms): 206 s on 60 vCPUs (AMD EPYC).", "r²SCAN+rVV10 single point of a slab in our DFT code, 2 runs (72 to 105 atoms): 52 to 79 s each on 16 vCPUs (AMD EPYC)."]}